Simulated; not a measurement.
{"formula": "Sc2Mn4Si5", "space_group": "Ibam", "property": "altermagnetism and spin splitting", "method": {"name": "r²SCAN", "program": "dft", "known_error": "Its classing of a given order agreed with a second analysis for all 137 antiferromagnets in our tests, so it is as sure as the calculated order and structure."}, "notes": ["The remaining notes are on the crystal's structure and ground state.", "r²SCAN can give a metal moments that are too large, or that the real one lacks, and can choose the wrong order."], "caution": "The crystal's structure or ground state is in some doubt; see the notes after the results.", "structure": {"cell": {"a": 7.589, "b": 15.981, "c": 5.039}, "sites": [["Sc", "8j", 0.1199, 0.1421, 0], ["Mn", "8g", 0, 0.3069, 0.25], ["Mn", "8j", 0.2499, 0.4414, 0], ["Si", "4a", 0, 0, 0.25], ["Si", "8j", 0.0713, 0.5665, 0], ["Si", "8j", 0.2057, 0.7895, 0]], "relaxed_in": "r²SCAN", "starting_structure": "a guess, made by putting other elements into another crystal's structure, and relaxing or resizing it with learned potentials"}, "values": {"is_altermagnet": false, "largest_spin_moment_within_a_sphere_μB": 2.74, "best_other_order_less_best_altermagnet_meV_per_magnetic_atom": -68}, "ground_state": {"method": "r²SCAN", "program": "dft", "energy_above_hull_meV_per_atom": 0, "magnetic_order": "antiferromagnetic"}, "notes_on_the_results": {"notes": ["In the calculated order, spins are parallel out to 2.52 Å, and opposed in half of the Mn1–Mn2 pairs at 3.13 Å and in none of the Mn2–Mn2 pairs at 3.14 Å. An element's sites are numbered as they come in the structure. The real crystal's pattern can be another.", "It isn't an altermagnet, since an inversion takes one spin's atoms to the other's, which makes the two spins' bands the same at every k-point. Of the orders that were searched, the best altermagnet lies 68 meV per Mn higher. That compares the best order of each sort on the structure and k-points of the search's rougher runs, and so leaves out what each gains by relaxing.", "The remaining notes are on the crystal's structure and ground state.", "A non-collinear magnetic order, of which none was calculated, is likely to be lower.", "In its magnetic order, a distortion shifts atoms by up to 0.01 Å, which is averaged out in the structure that is given."]}}